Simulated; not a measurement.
{"material": "Fm-3m ThP(100) on R3m GeTe(11-20)", "family": "metals on semiconductors and insulators", "design": {"substrate": "GeTe", "film": "ThP", "fit": 1}, "method": "One abrupt interface between two stoichiometric slabs in vacuum, at 0 K, with the film strained to the substrate. Indices are on the axes of each space group's standard setting. Each crystal was relaxed beforehand in r²SCAN+rVV10 in VASP. The learned potential PET-MAD ranked its faces and endings, and with D3 chose the arrangement, and but for magnetic metals and some other magnets set the film's thinning and inner displacements and each slab's far face, which DFT holds as they are. r²SCAN+rVV10 in our DFT code (PAW, 480 eV, dipole correction) relaxed up to 6 Å on each side of the interface, and the same atoms of each slab alone, for up to three pairs of endings. The values are those of the pair with the highest work of separation less the cost of its two cuts, which is the potential's less what the bare slabs gain in DFT. Band edges are those of the unstrained bulk crystals in HSE06, plus any spin–orbit shift, lined up by the atoms' potentials in each slab's middle, and followed to the interface along any field there. The spin–orbit shifts of GeTe are HSE06's own, on that build. They're how far the whole zone's edges move, against the mean potential, when the coupling is turned on.", "check_against_measurements": {"summary": "The barriers were compared with published measurements on 249 pairs, whatever face was measured and with a pair's two barriers related by its measured gap, and were 0.45 eV off for electrons and 0.53 for holes (root mean square), with the largest misses on wide gaps. Their differences between two substrates under one metal beat predicting none, though for electrons only narrowly without the gaps of over 5 eV, but those between two metals on one substrate didn't: they were 0.44 eV off against 0.38, though 70% of those measured at 0.2 eV or more had the right sign. The works were compared with those of 62 pairs, mostly from liquid drops on ceramics or glass and then raised by 28% (the median by which the solid metals' calculated surface energies exceed their liquids' measured surface tensions), and were 0.76 J/m² too high on average, most of all on nitrides, SiC and diamond, and their differences were worse than predicting none (1.04 against 0.54 J/m²). The dipole is unchecked. Where two metals' barriers were calculated to differ by 0.65 eV or more, the measured difference was typically a third of that, so a ranking of metals is the calculation's, and may not hold in real contacts. The 25 electron barriers that were calculated at 0.6 eV or less, with 1.5 eV or more for holes, were 0.5 eV too low on average. About a fifth of the library was added after this comparison: most of its magnets, ordered alloys and semimetals, every crystal of over 24 atoms, and those with Pr, Nd or a noble gas. Eleven electron barriers with those metals, seven of them Cr's, were then 0.77 eV off, or 0.43 without Cr on BN, which was 2.2 eV too low. Three more were stopped unfinished.", "properties": {"electron barrier": {"bar": "missed, with an error in a change of substrate of 0.63 eV, against a bar of 0.40 and 1.31 for predicting no change", "least_change_taken_as_resolved": "0.65 eV"}, "hole barrier": {"bar": "missed, with an error in a change of substrate of 0.80 eV, against a bar of 0.40 and 1.71 for predicting no change", "least_change_taken_as_resolved": "0.8 eV"}}, "failed": {"a barrier's change between two metals on one substrate": "an error of 0.44 eV, against a bar of 0.40 and 0.38 for predicting no change", "work of separation": "an error in a change of 1.04 J/m², against a bar of 0.45 and 0.54 for predicting no change"}}, "known_limit": "Against measurements of liquid metals on crystals with a gap, this method's works of separation did worse than predicting no change. They are those of ideal, clean faces, and can be many times the measured ones, above all on diamond, SiC and nitrides. Our DFT code often warns that a k-mesh, which is shifted off Γ, lacks the crystal's symmetry. For 107 bulk crystals with that warning, the HSE06 gaps were within 0.1 eV of VASP's. Its effect on the slabs is untested.", "warnings": ["Nothing tests how far the two crystals would react in time, or whether this interface could be grown. Other faces, endings or oxygen contents can give very different values."], "caution": "Some of these results are doubtful; see the notes after them.", "substrate": {"formula": "GeTe", "space_group": "R3m", "lattice_lengths_A": [4.177, 4.177, 10.751], "face": "(11-20)", "cells_in_the_ending": 1, "outer_planes_before_relaxing": "GeTe, GeTe at 2.1 Å", "on_the_relaxed_bare_face": "each element's outermost atom lies at a depth of 0.0 Å for Te and 0.2 Å for Ge", "hse06_gap_eV": 0.6, "r2scan_rvv10_gap_without_spin_orbit_coupling_eV": 0.55, "spin_orbit_coupling_included": true, "bare_ionisation_energy_eV": 4.68, "bare_electron_affinity_eV": 4.08}, "film": {"formula": "ThP", "space_group": "Fm-3m", "lattice_lengths_A": [5.854, 5.854, 5.854], "face": "(100)", "cells_in_the_ending": 1, "outer_planes_before_relaxing": "ThP, ThP at 2.9 Å", "on_the_relaxed_bare_face": "each element's outermost atom lies at a depth of 0.0 Å for P and 0.2 Å for Th", "note": "The lattice lengths are the unstrained crystal's, and the bare levels the strained film's.", "bare_work_function_eV": 2.91}, "fit": "3 cells of ThP(100) on 2 of GeTe(11-20), with [011] along [1-10-1], in 51.9 Å² and 68 atoms; the film is strained by +5.0% and −3.9% in the plane and +0.2% along its normal", "values": {"electron_barrier_eV": 0.29, "hole_barrier_eV": 0.31, "work_of_separation_J_per_m2": 1.14, "shortest_distance_across_A": 2.44, "interface_dipole_eV": -1.46}, "standard_errors": {}, "definitions": {"electron_barrier_eV": "The substrate's conduction edge less the Fermi level.", "hole_barrier_eV": "The Fermi level less the substrate's valence edge.", "work_of_separation_J_per_m2": "The energy to part the interface into two relaxed slabs, with the film still strained.", "shortest_distance_across_A": "The shortest distance between an atom of the substrate and one of the film.", "interface_dipole_eV": "How far joining raises the film's levels against the substrate's, from where a common vacuum level puts them."}, "search": ["the learned potential PET-MAD, with D3's dispersion, relaxed 32 placings, and has a work of separation of 1.12 J/m² for this one", "GeTe ends, before relaxing and in one cell of its face, in GeTe, GeTe at 2.1 Å", "ThP ends, before relaxing and in one cell of its face, in ThP, ThP at 2.9 Å"], "other_endings": [], "bonding": "shortest distance across 2.44 Å (P–Ge, the film's atom first); contacts within 1.17 times their covalent radii and 0.7 Å of both atoms' shortest: P–Ge 1.9 per nm² at 2.44 Å, Th–Ge 7.7 per nm² at 3.06–3.25 Å, Th–Te 7.7 per nm² at 3.19–3.42 Å", "structure": {"cell_A": [[4.32, 0.0, 0.0], [0.562, 12.004, 0.0], [0.0, 0.0, 46.08]], "symbols": "Ge Te Ge Te Ge Te Ge Te Ge Te Ge Te Ge Te Ge Te Ge Te Ge Te Ge Te Ge Te Ge Te Ge Te Ge Te Ge Te Ge Te Ge Te Ge Te Ge Te Ge Te Ge Te Th P Th P Th P Th P Th P Th P Th P Th P Th P Th P Th P Th P", "substrate_atoms": 44, "positions_from_the_learned_potential_A": [[4.3, 6.07, 7.08], [4.1, 2.76, 6.81], [2.08, 2.94, 8.69], [2.08, 5.78, 8.88], [4.51, 6.08, 11.15], [4.14, 2.79, 11.08], [2.28, 2.99, 13.14], [2.13, 5.79, 13.14], [4.58, 5.99, 15.23], [4.15, 2.79, 15.23], [2.28, 2.99, 17.32], [2.13, 5.79, 17.32], [4.58, 5.99, 19.4], [4.15, 2.79, 19.4], [2.28, 2.99, 21.49], [2.13, 5.79, 21.49], [0.31, 5.97, 23.72], [4.1, 2.8, 23.62], [2.12, 2.88, 25.65], [2.11, 5.71, 26.04], [0.44, 5.85, 28.24], [4.01, 2.16, 27.68], [4.02, 0.07, 7.08], [4.39, 8.76, 6.81], [2.36, 8.94, 8.69], [2.36, 11.78, 8.88], [4.23, 0.08, 11.15], [4.42, 8.8, 11.08], [2.56, 8.99, 13.14], [2.41, 11.8, 13.14], [4.86, 11.99, 15.23], [4.43, 8.8, 15.23], [2.56, 8.99, 17.32], [2.41, 11.8, 17.32], [4.86, 11.99, 19.4], [4.43, 8.8, 19.4], [2.56, 8.99, 21.49], [2.41, 11.8, 21.49], [4.74, 11.99, 23.49], [4.48, 8.79, 23.6], [2.57, 9.03, 25.67], [2.45, 11.79, 25.36], [1.94, 11.92, 27.96], [4.47, 9.62, 27.71], [1.93, 9.91, 39.06], [4.18, 11.91, 39.27], [4.18, 11.91, 36.28], [1.92, 9.91, 36.29], [1.93, 9.92, 33.42], [4.18, 11.91, 33.28], [4.14, 11.9, 30.22], [1.95, 9.92, 30.6], [1.74, 5.91, 39.06], [3.99, 7.91, 39.27], [3.99, 7.91, 36.28], [1.73, 5.91, 36.29], [1.74, 5.91, 33.38], [3.99, 7.91, 33.32], [4.06, 7.97, 30.38], [1.79, 5.92, 30.39], [1.55, 1.9, 39.06], [3.81, 3.91, 39.27], [3.8, 3.91, 36.28], [1.55, 1.91, 36.29], [1.54, 1.91, 33.42], [3.8, 3.91, 33.31], [3.81, 3.85, 30.37], [1.56, 1.89, 30.58]], "relaxed_positions_A": [[4.3, 6.07, 7.08], [4.1, 2.76, 6.81], [2.08, 2.94, 8.69], [2.08, 5.78, 8.88], [4.51, 6.08, 11.15], [4.14, 2.79, 11.08], [2.28, 2.99, 13.14], [2.13, 5.79, 13.14], [4.58, 5.99, 15.23], [4.15, 2.79, 15.23], [2.28, 2.99, 17.32], [2.13, 5.79, 17.32], [4.58, 5.99, 19.4], [4.15, 2.79, 19.4], [2.28, 2.99, 21.49], [2.13, 5.79, 21.49], [0.33, 6.0, 23.75], [4.1, 2.8, 23.61], [2.13, 2.97, 25.6], [2.23, 5.74, 25.96], [0.74, 5.78, 28.36], [3.86, 2.05, 27.7], [4.02, 0.07, 7.08], [4.39, 8.76, 6.81], [2.36, 8.94, 8.69], [2.36, 11.78, 8.88], [4.23, 0.08, 11.15], [4.42, 8.8, 11.08], [2.56, 8.99, 13.14], [2.41, 11.8, 13.14], [4.86, 11.99, 15.23], [4.43, 8.8, 15.23], [2.56, 8.99, 17.32], [2.41, 11.8, 17.32], [4.86, 11.99, 19.4], [4.43, 8.8, 19.4], [2.56, 8.99, 21.49], [2.41, 11.8, 21.49], [4.72, 11.99, 23.47], [4.44, 8.78, 23.62], [2.51, 9.07, 25.74], [2.42, 11.79, 25.34], [2.18, 12.06, 27.97], [4.38, 9.71, 27.74], [2.02, 9.88, 39.1], [4.27, 11.88, 39.31], [4.27, 11.88, 36.32], [2.01, 9.88, 36.33], [2.01, 9.88, 33.48], [4.26, 11.88, 33.31], [4.28, 11.87, 30.33], [2.03, 9.88, 30.65], [1.83, 5.87, 39.1], [4.09, 7.88, 39.31], [4.08, 7.88, 36.32], [1.83, 5.88, 36.33], [1.81, 5.88, 33.43], [4.07, 7.87, 33.33], [4.11, 7.92, 30.37], [1.87, 5.88, 30.52], [1.64, 1.87, 39.1], [3.9, 3.87, 39.31], [3.89, 3.88, 36.32], [1.64, 1.88, 36.33], [1.63, 1.87, 33.48], [3.89, 3.88, 33.34], [3.89, 3.82, 30.39], [1.64, 1.86, 30.65]], "largest_force_eV_per_A": 0.069}, "notes_on_the_results": {"warnings": ["The joined cell has rearranged, moving an atom of Ge in GeTe by 1.7 Å, and another search could end elsewhere.", "The crystals have begun to react or mix, and the values include that. These atoms have lost at least half of their shortest bonds to their own crystal, and are bonded to the other: 1 Ge of GeTe (from Te to P).", "The comparison with measurements had no search of the whole zone, and took every spin–orbit shift from r²SCAN, so it doesn't test how the edges of GeTe are found here."]}, "run_times": ["structure search with the learned potential PET-MAD and D3 (68 atoms): 70 s on 16 vCPUs (Intel Xeon).", "r²SCAN+rVV10 potentials and edges of a bulk crystal in our DFT code (2 atoms): 11 s on 16 vCPUs (AMD EPYC).", "HSE06 band edges of a bulk crystal in our DFT code (2 atoms): 11 s on 16 vCPUs (AMD EPYC).", "r²SCAN+rVV10 relaxation of a slab in our DFT code, 3 runs (24 to 68 atoms): 37 to 168 s each on 16 vCPUs (AMD EPYC, Intel Xeon).", "r²SCAN+rVV10 single point of a slab in our DFT code, 3 runs (24 to 68 atoms): 39 to 130 s each on 16 vCPUs (AMD EPYC).", "HSE06 band edges of GeTe, at listed points and over the zone, in our DFT code (2 atoms): 11 s on 16 vCPUs (AMD EPYC).", "HSE06 band edges of GeTe over the zone, without and with spin–orbit coupling, each started from r²SCAN, in our DFT code (2 atoms): 110 s on 16 vCPUs (Intel Xeon)."]}